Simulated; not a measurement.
{"series": "Guests on Ga's site in Ga7AlAs8 (F-43m)", "what_changes": "the guest", "about": "These values are gathered from the members' own records, and the series may have further members that aren't given here. A pair of members is compared in the methods that have both. The methods disagree on it if two put it in opposite orders, each by more than any stated margin, and it's otherwise too close to tell if one is within that margin. Signs are counted likewise. A percentage is null where the mean size is within the margin. Agreement between methods doesn't show that they're right.", "quantities": [{"quantity": "the donor level, at which it stops being positive, in eV below the conduction-band bottom", "methods_and_checks": ["Each member is one guest atom in a supercell at one k-point, corrected for the cell's size, and usually by a larger cell in r²SCAN, which in narrow gaps has four. With VASP its structures were searched for in PBEsol and relaxed in r²SCAN, with rVV10 where that is named. The hybrids HSE06 and DD-RSH-CAM, in our DFT code, start mainly from those and from each other's, and r²SCAN's levels are set against HSE06's band edges, so the three aren't independent. Spin–orbit coupling is left out. Where an element has several sites, members may be on different ones. A value that isn't settled is left out, and the members' own records have further doubts. On 104 measured levels r²SCAN was 14% of the gap off on average, which passed our mark. It missed on 3d metals on a site and in Ge. On 105 measured levels HSE06 was 13% of the gap off on average, which passed our mark. It missed on 3d metals on a site, on interstitials and in Ge. On 98 measured levels DD-RSH-CAM was 16% of the gap off on average, which passed our mark. It missed on 3d metals on a site, on interstitials, in Ge, on single acceptors, on interstitial hydrogen and on 3d metals. The tests of the method as it's run here weren't blind: the calculation, and our rules for which values count, were refined after results on those cases had been seen, though nothing was fitted to them. In earlier blind tests against measurement, all three passed our mark on hydrogen and missed it on single donors, and r²SCAN passed it on 3d metals and missed it on single acceptors. A level in the gap is never negative, so the tally of signs says nothing here."], "members": [{"member": "Li", "note": "None is counted, though there may be one, in each method."}, {"member": "Be", "note": "None was found in each method."}, {"member": "B", "note": "None was found in each method."}, {"member": "C", "r²SCAN": 0.5, "HSE06": 0.32, "DD-RSH-CAM": 0.57}, {"member": "Na", "note": "None is counted, though there may be one, in each method."}, {"member": "Mg", "note": "None was found in each method."}, {"member": "Si", "note": "A hydrogen-like model gives it in r²SCAN and HSE06. A spread carrier makes it less sure in DD-RSH-CAM.", "r²SCAN": 0.01, "HSE06": 0.0, "DD-RSH-CAM": 0.05}, {"member": "P", "r²SCAN": 0.52, "HSE06": 0.44, "DD-RSH-CAM": 0.64}, {"member": "K", "note": "None is counted, though there may be one, in each method."}, {"member": "Ca", "note": "None was found in each method."}, {"member": "Sc", "note": "None was found in each method."}, {"member": "Ti", "r²SCAN": 0.89, "HSE06": 1.16, "DD-RSH-CAM": 1.5}, {"member": "V", "note": "None was found in each method."}, {"member": "Cr", "note": "It isn't settled in DD-RSH-CAM.", "r²SCAN": 1.15, "HSE06": 1.32}, {"member": "Mn", "note": "None is counted, though there may be one, in each method."}, {"member": "Fe", "note": "None was found in each method."}, {"member": "Co", "note": "None was found in HSE06. None is counted, though there may be one, in r²SCAN and DD-RSH-CAM."}, {"member": "Ni", "note": "None was found in r²SCAN and HSE06. None is counted, though there may be one, in DD-RSH-CAM."}, {"member": "Cu", "note": "None was found in r²SCAN. None is counted, though there may be one, in HSE06. It isn't settled in DD-RSH-CAM."}, {"member": "Zn", "note": "None was found in each method."}, {"member": "Ge", "note": "A hydrogen-like model gives it in r²SCAN and HSE06. A spread carrier makes it less sure in DD-RSH-CAM.", "r²SCAN": 0.01, "HSE06": 0.0, "DD-RSH-CAM": 0.05}, {"member": "Sr", "note": "None was found in r²SCAN. None is counted, though there may be one, in HSE06 and DD-RSH-CAM."}, {"member": "Y", "note": "None was found in each method."}, {"member": "Zr", "r²SCAN": 0.39, "HSE06": 0.4, "DD-RSH-CAM": 0.57}, {"member": "Nb", "r²SCAN": 1.13, "HSE06": 1.15, "DD-RSH-CAM": 1.36}, {"member": "Mo", "r²SCAN": 0.47, "HSE06": 0.53, "DD-RSH-CAM": 0.74}, {"member": "Ru", "r²SCAN": 0.75, "HSE06": 0.8, "DD-RSH-CAM": 1.02}, {"member": "Rh", "r²SCAN": 0.87, "HSE06": 0.95, "DD-RSH-CAM": 1.12}, {"member": "Pd", "note": "None is counted, though there may be one, in r²SCAN.", "HSE06": 1.21, "DD-RSH-CAM": 1.39}, {"member": "Ag", "note": "None was found in r²SCAN. None is counted, though there may be one, in HSE06 and DD-RSH-CAM."}, {"member": "Cd", "note": "None was found in each method."}, {"member": "In", "note": "None was found in each method."}, {"member": "Sn", "note": "A hydrogen-like model gives it in each method.", "r²SCAN": 0.01, "HSE06": 0.0, "DD-RSH-CAM": 0.0}, {"member": "Sb", "r²SCAN": 0.32, "HSE06": 0.27, "DD-RSH-CAM": 0.49}, {"member": "Ba", "note": "None is counted, though there may be one, in r²SCAN. It isn't settled in HSE06 and DD-RSH-CAM. At a charge of +1 the larger supercell gave no usable energy for its lowest state."}, {"member": "La", "note": "None was found in r²SCAN. None is counted, though there may be one, in HSE06 and DD-RSH-CAM."}, {"member": "Ce", "note": "It isn't settled in HSE06 and DD-RSH-CAM.", "r²SCAN": 1.18}, {"member": "Gd", "note": "None was found in each method. Its 4f electrons are held in the core."}, {"member": "Er", "note": "None was found in each method. Its 4f electrons are held in the core."}, {"member": "Hf", "r²SCAN": 0.18, "HSE06": 0.16, "DD-RSH-CAM": 0.34}, {"member": "Ta", "r²SCAN": 0.88, "HSE06": 0.86, "DD-RSH-CAM": 1.07}, {"member": "W", "r²SCAN": 0.54, "HSE06": 0.52, "DD-RSH-CAM": 0.67}, {"member": "Re", "r²SCAN": 1.16, "HSE06": 1.17, "DD-RSH-CAM": 1.36}, {"member": "Ir", "r²SCAN": 0.78, "HSE06": 0.83, "DD-RSH-CAM": 1.01}, {"member": "Pt", "note": "None is counted, though there may be one, in r²SCAN.", "HSE06": 1.16, "DD-RSH-CAM": 1.34}, {"member": "Au", "note": "None is counted, though there may be one, in r²SCAN. It isn't settled in HSE06 and DD-RSH-CAM."}, {"member": "Pb", "r²SCAN": 0.21, "HSE06": 0.08, "DD-RSH-CAM": 0.23}, {"member": "Bi", "r²SCAN": 0.65, "HSE06": 0.59, "DD-RSH-CAM": 0.78}], "agreement": {"margin": 0.05, "all methods": {"on_each_member's_sign": {"agree": 19, "disagree": 0, "too_close_to_tell": 3}, "on_each_pair's_order": {"agree": 197, "disagree": 4, "too_close_to_tell": 28}}, "r²SCAN against HSE06": {"on_each_member's_sign": {"agree": 17, "disagree": 0, "too_close_to_tell": 3}, "on_each_pair's_order": {"agree": 167, "disagree": 1, "too_close_to_tell": 22}, "mean_difference": -0.0065, "mean_absolute_difference_as_percent_of_the_mean_size": 11.3, "mean_absolute_difference_in_changes_between_members_as_percent_of_their_mean_size": 20.6}, "DD-RSH-CAM against HSE06": {"on_each_member's_sign": {"agree": 18, "disagree": 0, "too_close_to_tell": 3}, "on_each_pair's_order": {"agree": 187, "disagree": 0, "too_close_to_tell": 23}, "mean_difference": 0.176, "mean_absolute_difference_as_percent_of_the_mean_size": 29.4, "mean_absolute_difference_in_changes_between_members_as_percent_of_their_mean_size": 14.8}}}, {"quantity": "the acceptor level, at which it turns negative, in eV above the valence-band top", "methods_and_checks": ["Each member is one guest atom in a supercell at one k-point, corrected for the cell's size, and usually by a larger cell in r²SCAN, which in narrow gaps has four. With VASP its structures were searched for in PBEsol and relaxed in r²SCAN, with rVV10 where that is named. The hybrids HSE06 and DD-RSH-CAM, in our DFT code, start mainly from those and from each other's, and r²SCAN's levels are set against HSE06's band edges, so the three aren't independent. Spin–orbit coupling is left out. Where an element has several sites, members may be on different ones. A value that isn't settled is left out, and the members' own records have further doubts. On 104 measured levels r²SCAN was 14% of the gap off on average, which passed our mark. It missed on 3d metals on a site and in Ge. On 105 measured levels HSE06 was 13% of the gap off on average, which passed our mark. It missed on 3d metals on a site, on interstitials and in Ge. On 98 measured levels DD-RSH-CAM was 16% of the gap off on average, which passed our mark. It missed on 3d metals on a site, on interstitials, in Ge, on single acceptors, on interstitial hydrogen and on 3d metals. The tests of the method as it's run here weren't blind: the calculation, and our rules for which values count, were refined after results on those cases had been seen, though nothing was fitted to them. In earlier blind tests against measurement, all three passed our mark on hydrogen and missed it on single donors, and r²SCAN passed it on 3d metals and missed it on single acceptors. A level in the gap is never negative, so the tally of signs says nothing here."], "members": [{"member": "Li", "note": "A hydrogen-like model gives it in r²SCAN. It isn't settled in HSE06 and DD-RSH-CAM.", "r²SCAN": 0.04}, {"member": "Be", "note": "A hydrogen-like model gives it in each method.", "r²SCAN": 0.04, "HSE06": 0.04, "DD-RSH-CAM": 0.04}, {"member": "B", "note": "None was found in each method."}, {"member": "C", "r²SCAN": 1.27, "HSE06": 1.35, "DD-RSH-CAM": 1.46}, {"member": "Na", "note": "A spread carrier makes it less sure in HSE06 and DD-RSH-CAM. It isn't settled in r²SCAN.", "HSE06": 0.32, "DD-RSH-CAM": 0.37}, {"member": "Mg", "note": "A hydrogen-like model gives it in each method.", "r²SCAN": 0.04, "HSE06": 0.04, "DD-RSH-CAM": 0.04}, {"member": "Si", "note": "None was found in each method."}, {"member": "P", "note": "None was found in each method."}, {"member": "K", "note": "It isn't settled in r²SCAN.", "HSE06": 0.54, "DD-RSH-CAM": 0.56}, {"member": "Ca", "note": "A spread carrier makes it less sure in HSE06 and DD-RSH-CAM.", "r²SCAN": 0.16, "HSE06": 0.24, "DD-RSH-CAM": 0.34}, {"member": "Sc", "note": "None was found in each method."}, {"member": "Ti", "r²SCAN": 1.27, "HSE06": 1.27, "DD-RSH-CAM": 1.24}, {"member": "V", "r²SCAN": 1.41, "HSE06": 1.33, "DD-RSH-CAM": 1.25}, {"member": "Cr", "r²SCAN": 0.88, "HSE06": 0.67, "DD-RSH-CAM": 0.46}, {"member": "Mn", "note": "A spread carrier makes it less sure in HSE06 and DD-RSH-CAM.", "r²SCAN": 0.29, "HSE06": 0.28, "DD-RSH-CAM": 0.29}, {"member": "Fe", "r²SCAN": 0.74, "HSE06": 0.42, "DD-RSH-CAM": 0.44}, {"member": "Co", "note": "A spread carrier makes it less sure in HSE06. It isn't settled in DD-RSH-CAM.", "r²SCAN": 0.22, "HSE06": 0.2}, {"member": "Ni", "note": "It isn't settled in DD-RSH-CAM.", "r²SCAN": 0.51, "HSE06": 0.27}, {"member": "Cu", "note": "It is probably shallower than is given in r²SCAN. A spread carrier makes it less sure in HSE06. It isn't settled in DD-RSH-CAM.", "r²SCAN": 0.14, "HSE06": 0.2}, {"member": "Zn", "note": "A hydrogen-like model gives it in each method.", "r²SCAN": 0.04, "HSE06": 0.04, "DD-RSH-CAM": 0.04}, {"member": "Ge", "note": "None was found in each method."}, {"member": "Sr", "r²SCAN": 0.47, "HSE06": 0.4, "DD-RSH-CAM": 0.5}, {"member": "Y", "note": "None was found in each method."}, {"member": "Zr", "note": "None was found in each method."}, {"member": "Nb", "note": "None was found in each method."}, {"member": "Mo", "r²SCAN": 1.11, "HSE06": 1.19, "DD-RSH-CAM": 1.34}, {"member": "Ru", "r²SCAN": 1.32, "HSE06": 1.35, "DD-RSH-CAM": 1.42}, {"member": "Rh", "r²SCAN": 0.86, "HSE06": 0.81, "DD-RSH-CAM": 0.82}, {"member": "Pd", "r²SCAN": 0.69, "HSE06": 0.6, "DD-RSH-CAM": 0.62}, {"member": "Ag", "note": "A spread carrier makes it less sure in HSE06 and DD-RSH-CAM.", "r²SCAN": 0.24, "HSE06": 0.34, "DD-RSH-CAM": 0.4}, {"member": "Cd", "note": "A hydrogen-like model gives it in each method.", "r²SCAN": 0.04, "HSE06": 0.04, "DD-RSH-CAM": 0.04}, {"member": "In", "note": "None was found in each method."}, {"member": "Sn", "note": "None was found in each method."}, {"member": "Sb", "note": "None is counted, though there may be one, in each method."}, {"member": "Ba", "note": "At a charge of +1 the larger supercell gave no usable energy for its lowest state.", "r²SCAN": 0.65, "HSE06": 0.59, "DD-RSH-CAM": 0.68}, {"member": "La", "note": "None was found in r²SCAN. None is counted, though there may be one, in HSE06 and DD-RSH-CAM."}, {"member": "Ce", "note": "None is counted, though there may be one, in r²SCAN. It isn't settled in HSE06 and DD-RSH-CAM."}, {"member": "Gd", "note": "None was found in each method. Its 4f electrons are held in the core."}, {"member": "Er", "note": "None was found in each method. Its 4f electrons are held in the core."}, {"member": "Hf", "note": "None was found in each method."}, {"member": "Ta", "note": "None was found in each method."}, {"member": "W", "r²SCAN": 1.3, "HSE06": 1.39, "DD-RSH-CAM": 1.42}, {"member": "Re", "note": "None was found in r²SCAN and HSE06.", "DD-RSH-CAM": 1.62}, {"member": "Ir", "r²SCAN": 0.96, "HSE06": 0.95, "DD-RSH-CAM": 0.99}, {"member": "Pt", "r²SCAN": 0.82, "HSE06": 0.78, "DD-RSH-CAM": 0.81}, {"member": "Au", "note": "A spread carrier makes it less sure in HSE06 and DD-RSH-CAM. It isn't settled in r²SCAN.", "HSE06": 0.46, "DD-RSH-CAM": 0.51}, {"member": "Pb", "note": "None was found in r²SCAN and HSE06.", "DD-RSH-CAM": 1.7}, {"member": "Bi", "note": "None was found in each method."}], "agreement": {"margin": 0.05, "all methods": {"on_each_member's_sign": {"agree": 23, "disagree": 0, "too_close_to_tell": 4}, "on_each_pair's_order": {"agree": 293, "disagree": 12, "too_close_to_tell": 37}}, "DD-RSH-CAM against HSE06": {"on_each_member's_sign": {"agree": 20, "disagree": 0, "too_close_to_tell": 4}, "on_each_pair's_order": {"agree": 244, "disagree": 5, "too_close_to_tell": 27}, "mean_difference": 0.0267, "mean_absolute_difference_as_percent_of_the_mean_size": 8.3, "mean_absolute_difference_in_changes_between_members_as_percent_of_their_mean_size": 13.6}, "r²SCAN against HSE06": {"on_each_member's_sign": {"agree": 20, "disagree": 0, "too_close_to_tell": 4}, "on_each_pair's_order": {"agree": 244, "disagree": 4, "too_close_to_tell": 28}, "mean_difference": 0.0283, "mean_absolute_difference_as_percent_of_the_mean_size": 11.6, "mean_absolute_difference_in_changes_between_members_as_percent_of_their_mean_size": 20.2}}}, {"quantity": "formation energy from the elements at 0 K, with the Fermi level in mid-gap, in eV", "methods_and_checks": ["The guest comes from its element at 0 K, and any atom that it replaces returns to its own, so no compound limits their chemical potentials. The Fermi level is in the middle of HSE06's gap, and each method has its own lowest charge there. The elements have r²SCAN's structures and magnetic orders in each method, but for weak moments and moves worth under 0.05 eV, and any change that r²SCAN found in a larger supercell is added in each. Unless it's noted otherwise, the r²SCAN and rev-vdW-DF2 values are VASP's, shifted by our DFT code's difference from it on single points in r²SCAN. The HSE06 value comes from the same code and supercells as its levels, with no dispersion forces. The rev-vdW-DF2 value comes from single points in VASP on r²SCAN's structures and spins, at each charge within 0.5 eV of the lowest in r²SCAN. HSE06's and rev-vdW-DF2's formation energies haven't been checked against measurements."], "members": [{"member": "Li", "r²SCAN": 0.75, "HSE06": 0.96, "rev-vdW-DF2": 0.56}, {"member": "Be", "r²SCAN": 0.32, "HSE06": 0.35, "rev-vdW-DF2": 0.04}, {"member": "B", "r²SCAN": 1.73, "HSE06": 1.7, "rev-vdW-DF2": 1.33}, {"member": "C", "r²SCAN": 4.94, "HSE06": 4.91, "rev-vdW-DF2": 4.22}, {"member": "Na", "r²SCAN": 2.08, "HSE06": 2.41, "rev-vdW-DF2": 2.1}, {"member": "Mg", "r²SCAN": -0.05, "HSE06": 0.13, "rev-vdW-DF2": -0.01}, {"member": "Si", "r²SCAN": 1.01, "HSE06": 0.95, "rev-vdW-DF2": 0.83}, {"member": "P", "r²SCAN": 2.7, "HSE06": 2.73, "rev-vdW-DF2": 2.28}, {"member": "K", "r²SCAN": 3.23, "HSE06": 3.65, "rev-vdW-DF2": 2.9}, {"member": "Ca", "r²SCAN": 0.3, "HSE06": 0.58, "rev-vdW-DF2": 0.42}, {"member": "Sc", "note": "HSE06's value rests on elemental Sc, and a hybrid is poorly suited to a metal with partly filled d bands.", "r²SCAN": -0.67, "HSE06": -0.61, "rev-vdW-DF2": -0.44}, {"member": "Ti", "note": "The charge in mid-gap is 0 in r²SCAN, 0 in HSE06, +1 in rev-vdW-DF2. HSE06's value rests on elemental Ti, and a hybrid is poorly suited to a metal with partly filled d bands.", "r²SCAN": 0.46, "HSE06": 0.33, "rev-vdW-DF2": 0.69}, {"member": "V", "note": "HSE06's value rests on elemental V, and a hybrid is poorly suited to a metal with partly filled d bands.", "r²SCAN": 0.76, "HSE06": 0.29, "rev-vdW-DF2": 1.26}, {"member": "Cr", "note": "The charge in mid-gap is 0 in r²SCAN, −1 in HSE06, 0 in rev-vdW-DF2. HSE06's value rests on elemental Cr, and a hybrid is poorly suited to a magnetic metal.", "r²SCAN": 1.55, "HSE06": 1.5, "rev-vdW-DF2": 1.77}, {"member": "Mn", "note": "HSE06's value rests on elemental Mn, and a hybrid is poorly suited to a magnetic metal.", "r²SCAN": 0.49, "HSE06": 0.04, "rev-vdW-DF2": 1.14}, {"member": "Fe", "note": "HSE06's value rests on elemental Fe, and a hybrid is poorly suited to a magnetic metal.", "r²SCAN": 1.61, "HSE06": 1.01, "rev-vdW-DF2": 1.8}, {"member": "Co", "note": "HSE06's value rests on elemental Co, and a hybrid is poorly suited to a magnetic metal.", "r²SCAN": 1.29, "HSE06": 0.62, "rev-vdW-DF2": 1.53}, {"member": "Ni", "note": "HSE06's value rests on elemental Ni, and a hybrid is poorly suited to a magnetic metal.", "r²SCAN": 1.51, "HSE06": 1.16, "rev-vdW-DF2": 1.4}, {"member": "Cu", "r²SCAN": 1.67, "HSE06": 1.71, "rev-vdW-DF2": 1.39}, {"member": "Zn", "r²SCAN": 0.32, "HSE06": 0.38, "rev-vdW-DF2": 0.28}, {"member": "Ge", "r²SCAN": 1.13, "HSE06": 1.07, "rev-vdW-DF2": 0.94}, {"member": "Sr", "r²SCAN": 1.05, "HSE06": 1.29, "rev-vdW-DF2": 1.02}, {"member": "Y", "note": "HSE06's value rests on elemental Y, and a hybrid is poorly suited to a metal with partly filled d bands.", "r²SCAN": -0.41, "HSE06": -0.3, "rev-vdW-DF2": -0.1}, {"member": "Zr", "note": "HSE06's value rests on elemental Zr, and a hybrid is poorly suited to a metal with partly filled d bands.", "r²SCAN": 0.49, "HSE06": 0.63, "rev-vdW-DF2": 0.73}, {"member": "Nb", "note": "HSE06's value rests on elemental Nb, and a hybrid is poorly suited to a metal with partly filled d bands.", "r²SCAN": 1.68, "HSE06": 1.74, "rev-vdW-DF2": 2.1}, {"member": "Mo", "note": "HSE06's value rests on elemental Mo, and a hybrid is poorly suited to a metal with partly filled d bands.", "r²SCAN": 2.58, "HSE06": 2.71, "rev-vdW-DF2": 2.84}, {"member": "Ru", "note": "The charge in mid-gap is 0 in r²SCAN, 0 in HSE06, +1 in rev-vdW-DF2. HSE06's value rests on elemental Ru, and a hybrid is poorly suited to a metal with partly filled d bands.", "r²SCAN": 2.25, "HSE06": 2.11, "rev-vdW-DF2": 2.21}, {"member": "Rh", "note": "HSE06's value rests on elemental Rh, and a hybrid is poorly suited to a metal with partly filled d bands.", "r²SCAN": 2.0, "HSE06": 1.84, "rev-vdW-DF2": 1.74}, {"member": "Pd", "note": "The charge in mid-gap is −1 in r²SCAN, −1 in HSE06, 0 in rev-vdW-DF2. HSE06's value rests on elemental Pd, and a hybrid is poorly suited to a metal with partly filled d bands.", "r²SCAN": 1.99, "HSE06": 1.89, "rev-vdW-DF2": 1.7}, {"member": "Ag", "note": "The charge in mid-gap is −2 in r²SCAN, −1 in HSE06, −2 in rev-vdW-DF2.", "r²SCAN": 2.34, "HSE06": 2.4, "rev-vdW-DF2": 2.18}, {"member": "Cd", "r²SCAN": 0.87, "HSE06": 1.0, "rev-vdW-DF2": 0.94}, {"member": "In", "r²SCAN": 0.3, "HSE06": 0.4, "rev-vdW-DF2": 0.5}, {"member": "Sn", "r²SCAN": 1.0, "HSE06": 0.99, "rev-vdW-DF2": 0.94}, {"member": "Sb", "note": "The charge in mid-gap is +1 in r²SCAN, +2 in HSE06, +1 in rev-vdW-DF2.", "r²SCAN": 2.51, "HSE06": 2.46, "rev-vdW-DF2": 2.32}, {"member": "Ba", "note": "At a charge of +1 the larger supercell gave no usable energy for its lowest state.", "r²SCAN": 1.59, "rev-vdW-DF2": 1.41}, {"member": "La", "note": "HSE06's value rests on elemental La, and a hybrid is poorly suited to a metal with partly filled d bands.", "r²SCAN": 0.21, "HSE06": 0.33, "rev-vdW-DF2": 0.35}, {"member": "Ce", "r²SCAN": 0.29, "rev-vdW-DF2": 0.78}, {"member": "Gd", "note": "The 4f electrons of Gd are held in the core, in the metal too, which may move all these values alike by some tenths of an eV. Its 4f electrons are held in the core.", "r²SCAN": -0.29, "HSE06": -0.15, "rev-vdW-DF2": 0.08}, {"member": "Er", "note": "The 4f electrons of Er are held in the core, in the metal too, which may move all these values alike by some tenths of an eV. Its 4f electrons are held in the core.", "r²SCAN": -0.43, "HSE06": -0.29, "rev-vdW-DF2": -0.07}, {"member": "Hf", "note": "HSE06's value rests on elemental Hf, and a hybrid is poorly suited to a metal with partly filled d bands.", "r²SCAN": 0.59, "HSE06": 0.71, "rev-vdW-DF2": 0.81}, {"member": "Ta", "note": "The charge in mid-gap is 0 in r²SCAN, 0 in HSE06, +1 in rev-vdW-DF2. HSE06's value rests on elemental Ta, and a hybrid is poorly suited to a metal with partly filled d bands.", "r²SCAN": 2.27, "HSE06": 2.38, "rev-vdW-DF2": 2.59}, {"member": "W", "note": "HSE06's value rests on elemental W, and a hybrid is poorly suited to a metal with partly filled d bands.", "r²SCAN": 3.36, "HSE06": 3.56, "rev-vdW-DF2": 3.5}, {"member": "Re", "note": "HSE06's value rests on elemental Re, and a hybrid is poorly suited to a metal with partly filled d bands.", "r²SCAN": 3.1, "HSE06": 3.18, "rev-vdW-DF2": 3.13}, {"member": "Ir", "note": "HSE06's value rests on elemental Ir, and a hybrid is poorly suited to a metal with partly filled d bands.", "r²SCAN": 2.44, "HSE06": 2.42, "rev-vdW-DF2": 2.22}, {"member": "Pt", "note": "HSE06's value rests on elemental Pt, and a hybrid is poorly suited to a metal with partly filled d bands.", "r²SCAN": 1.9, "HSE06": 1.91, "rev-vdW-DF2": 1.67}, {"member": "Au", "r²SCAN": 2.12, "rev-vdW-DF2": 1.94}, {"member": "Pb", "r²SCAN": 1.66, "HSE06": 1.73, "rev-vdW-DF2": 1.73}, {"member": "Bi", "r²SCAN": 2.55, "HSE06": 2.63, "rev-vdW-DF2": 2.41}], "agreement": {"margin": 0.1, "all methods": {"on_each_member's_sign": {"agree": 42, "disagree": 0, "too_close_to_tell": 6}, "on_each_pair's_order": {"agree": 951, "disagree": 61, "too_close_to_tell": 116}}, "rev-vdW-DF2 against r²SCAN": {"on_each_member's_sign": {"agree": 43, "disagree": 0, "too_close_to_tell": 5}, "on_each_pair's_order": {"agree": 997, "disagree": 36, "too_close_to_tell": 95}, "mean_difference": 0.02, "mean_absolute_difference_as_percent_of_the_mean_size": 15.8, "mean_absolute_difference_in_changes_between_members_as_percent_of_their_mean_size": 24.6}, "HSE06 against r²SCAN": {"on_each_member's_sign": {"agree": 43, "disagree": 0, "too_close_to_tell": 2}, "on_each_pair's_order": {"agree": 888, "disagree": 19, "too_close_to_tell": 83}, "mean_difference": 0.00667, "mean_absolute_difference_as_percent_of_the_mean_size": 10.6, "mean_absolute_difference_in_changes_between_members_as_percent_of_their_mean_size": 17.3}}}, {"quantity": "its charge with the Fermi level in mid-gap", "methods_and_checks": ["Each member is one guest atom in a supercell at one k-point, corrected for the cell's size, and usually by a larger cell in r²SCAN, which in narrow gaps has four. With VASP its structures were searched for in PBEsol and relaxed in r²SCAN, with rVV10 where that is named. The hybrids HSE06 and DD-RSH-CAM, in our DFT code, start mainly from those and from each other's, and r²SCAN's levels are set against HSE06's band edges, so the three aren't independent. Spin–orbit coupling is left out. Where an element has several sites, members may be on different ones. A value that isn't settled is left out, and the members' own records have further doubts. On 104 measured levels r²SCAN was 14% of the gap off on average, which passed our mark. It missed on 3d metals on a site and in Ge. On 105 measured levels HSE06 was 13% of the gap off on average, which passed our mark. It missed on 3d metals on a site, on interstitials and in Ge. On 98 measured levels DD-RSH-CAM was 16% of the gap off on average, which passed our mark. It missed on 3d metals on a site, on interstitials, in Ge, on single acceptors, on interstitial hydrogen and on 3d metals. The tests of the method as it's run here weren't blind: the calculation, and our rules for which values count, were refined after results on those cases had been seen, though nothing was fitted to them. In earlier blind tests against measurement, all three passed our mark on hydrogen and missed it on single donors, and r²SCAN passed it on 3d metals and missed it on single acceptors. In the tallies, a charge of 0 or two equal charges count as too close to tell."], "members": [{"member": "Li", "r²SCAN": -2.0, "HSE06": -2.0, "DD-RSH-CAM": -2.0}, {"member": "Be", "r²SCAN": -1.0, "HSE06": -1.0, "DD-RSH-CAM": -1.0}, {"member": "B", "r²SCAN": 0.0, "HSE06": 0.0, "DD-RSH-CAM": 0.0}, {"member": "C", "r²SCAN": 1.0, "HSE06": 1.0, "DD-RSH-CAM": 1.0}, {"member": "Na", "r²SCAN": -2.0, "HSE06": -2.0, "DD-RSH-CAM": -2.0}, {"member": "Mg", "r²SCAN": -1.0, "HSE06": -1.0, "DD-RSH-CAM": -1.0}, {"member": "Si", "r²SCAN": 1.0, "HSE06": 1.0, "DD-RSH-CAM": 1.0}, {"member": "P", "r²SCAN": 1.0, "HSE06": 1.0, "DD-RSH-CAM": 1.0}, {"member": "K", "r²SCAN": -1.0, "HSE06": -1.0, "DD-RSH-CAM": -1.0}, {"member": "Ca", "r²SCAN": -1.0, "HSE06": -1.0, "DD-RSH-CAM": -1.0}, {"member": "Sc", "r²SCAN": 0.0, "HSE06": 0.0, "DD-RSH-CAM": 0.0}, {"member": "Ti", "r²SCAN": 0.0, "HSE06": 0.0, "DD-RSH-CAM": 0.0}, {"member": "V", "r²SCAN": 0.0, "HSE06": 0.0, "DD-RSH-CAM": 0.0}, {"member": "Cr", "r²SCAN": 0.0, "HSE06": -1.0}, {"member": "Mn", "r²SCAN": -1.0, "HSE06": -1.0, "DD-RSH-CAM": -1.0}, {"member": "Fe", "r²SCAN": -1.0, "HSE06": -1.0, "DD-RSH-CAM": -1.0}, {"member": "Co", "r²SCAN": -1.0, "HSE06": -1.0}, {"member": "Ni", "r²SCAN": -1.0, "HSE06": -1.0}, {"member": "Cu", "r²SCAN": -2.0, "HSE06": -2.0}, {"member": "Zn", "r²SCAN": -1.0, "HSE06": -1.0, "DD-RSH-CAM": -1.0}, {"member": "Ge", "r²SCAN": 1.0, "HSE06": 1.0, "DD-RSH-CAM": 1.0}, {"member": "Sr", "r²SCAN": -1.0, "HSE06": -1.0, "DD-RSH-CAM": -1.0}, {"member": "Y", "r²SCAN": 0.0, "HSE06": 0.0, "DD-RSH-CAM": 0.0}, {"member": "Zr", "r²SCAN": 1.0, "HSE06": 1.0, "DD-RSH-CAM": 1.0}, {"member": "Nb", "r²SCAN": 0.0, "HSE06": 0.0, "DD-RSH-CAM": 0.0}, {"member": "Mo", "r²SCAN": 1.0, "HSE06": 1.0, "DD-RSH-CAM": 1.0}, {"member": "Ru", "r²SCAN": 0.0, "HSE06": 0.0, "DD-RSH-CAM": 0.0}, {"member": "Rh", "r²SCAN": 0.0, "HSE06": 0.0, "DD-RSH-CAM": -1.0}, {"member": "Pd", "r²SCAN": -1.0, "HSE06": -1.0, "DD-RSH-CAM": -1.0}, {"member": "Ag", "r²SCAN": -2.0, "HSE06": -1.0, "DD-RSH-CAM": -2.0}, {"member": "Cd", "r²SCAN": -1.0, "HSE06": -1.0, "DD-RSH-CAM": -1.0}, {"member": "In", "r²SCAN": 0.0, "HSE06": 0.0, "DD-RSH-CAM": 0.0}, {"member": "Sn", "r²SCAN": 1.0, "HSE06": 1.0, "DD-RSH-CAM": 1.0}, {"member": "Sb", "r²SCAN": 1.0, "HSE06": 2.0, "DD-RSH-CAM": 2.0}, {"member": "Ba", "note": "At a charge of +1 the larger supercell gave no usable energy for its lowest state.", "r²SCAN": -1.0}, {"member": "La", "r²SCAN": 0.0, "HSE06": 0.0, "DD-RSH-CAM": 0.0}, {"member": "Ce", "r²SCAN": 0.0}, {"member": "Gd", "note": "Its 4f electrons are held in the core.", "r²SCAN": 0.0, "HSE06": 0.0, "DD-RSH-CAM": 0.0}, {"member": "Er", "note": "Its 4f electrons are held in the core.", "r²SCAN": 0.0, "HSE06": 0.0, "DD-RSH-CAM": 0.0}, {"member": "Hf", "r²SCAN": 1.0, "HSE06": 1.0, "DD-RSH-CAM": 1.0}, {"member": "Ta", "r²SCAN": 0.0, "HSE06": 0.0, "DD-RSH-CAM": 0.0}, {"member": "W", "r²SCAN": 1.0, "HSE06": 1.0, "DD-RSH-CAM": 1.0}, {"member": "Re", "r²SCAN": 0.0, "HSE06": 0.0, "DD-RSH-CAM": 0.0}, {"member": "Ir", "r²SCAN": 0.0, "HSE06": 0.0, "DD-RSH-CAM": 0.0}, {"member": "Pt", "r²SCAN": 0.0, "HSE06": 0.0, "DD-RSH-CAM": -1.0}, {"member": "Au", "r²SCAN": -1.0}, {"member": "Pb", "r²SCAN": 1.0, "HSE06": 1.0, "DD-RSH-CAM": 1.0}, {"member": "Bi", "r²SCAN": 1.0, "HSE06": 1.0, "DD-RSH-CAM": 1.0}], "agreement": {"all methods": {"on_each_member's_sign": {"agree": 28, "disagree": 0, "too_close_to_tell": 17}, "on_each_pair's_order": {"agree": 671, "disagree": 0, "too_close_to_tell": 319}}, "HSE06 against r²SCAN": {"on_each_member's_sign": {"agree": 28, "disagree": 0, "too_close_to_tell": 17}, "on_each_pair's_order": {"agree": 691, "disagree": 0, "too_close_to_tell": 299}, "mean_difference": 0.0222, "mean_absolute_difference_as_percent_of_the_mean_size": 9.4, "mean_absolute_difference_in_changes_between_members_as_percent_of_their_mean_size": 12.7}, "DD-RSH-CAM against r²SCAN": {"on_each_member's_sign": {"agree": 25, "disagree": 0, "too_close_to_tell": 16}, "on_each_pair's_order": {"agree": 566, "disagree": 0, "too_close_to_tell": 254}, "mean_difference": -0.0244, "mean_absolute_difference_as_percent_of_the_mean_size": 10.7, "mean_absolute_difference_in_changes_between_members_as_percent_of_their_mean_size": 14.3}}}, {"quantity": "the distance from the guest to its nearest atom at that charge, in Å", "methods_and_checks": ["It is VASP's, in the first supercell, after a search in PBEsol, and wasn't checked against measurement. Each functional relaxes from the last one's structure, and stops once it's predicted to gain under 8 meV more (16 in r²SCAN, after its first step), so distances may be a few hundredths of an Å off its own minimum, or still the last one's."], "members": [{"member": "Li", "r²SCAN": 2.4}, {"member": "Be", "r²SCAN": 2.28}, {"member": "B", "r²SCAN": 2.16}, {"member": "C", "r²SCAN": 2.11}, {"member": "Na", "r²SCAN": 2.58}, {"member": "Mg", "r²SCAN": 2.52}, {"member": "Si", "r²SCAN": 2.4}, {"member": "P", "r²SCAN": 2.41}, {"member": "K", "r²SCAN": 2.84}, {"member": "Ca", "r²SCAN": 2.71}, {"member": "Sc", "r²SCAN": 2.59}, {"member": "Ti", "r²SCAN": 2.5}, {"member": "V", "r²SCAN": 2.46}, {"member": "Cr", "r²SCAN": 2.45}, {"member": "Mn", "r²SCAN": 2.48}, {"member": "Fe", "r²SCAN": 2.42}, {"member": "Co", "r²SCAN": 2.37}, {"member": "Ni", "r²SCAN": 2.33}, {"member": "Cu", "r²SCAN": 2.34}, {"member": "Zn", "r²SCAN": 2.42}, {"member": "Ge", "r²SCAN": 2.46}, {"member": "Sr", "r²SCAN": 2.85}, {"member": "Y", "r²SCAN": 2.71}, {"member": "Zr", "r²SCAN": 2.6}, {"member": "Nb", "r²SCAN": 2.54}, {"member": "Mo", "r²SCAN": 2.48}, {"member": "Ru", "r²SCAN": 2.38}, {"member": "Rh", "r²SCAN": 2.37}, {"member": "Pd", "r²SCAN": 2.44}, {"member": "Ag", "r²SCAN": 2.5}, {"member": "Cd", "r²SCAN": 2.57}, {"member": "In", "r²SCAN": 2.6}, {"member": "Sn", "r²SCAN": 2.6}, {"member": "Sb", "r²SCAN": 2.66}, {"member": "Ba", "note": "At a charge of +1 the larger supercell gave no usable energy for its lowest state.", "r²SCAN": 2.97}, {"member": "La", "r²SCAN": 2.77}, {"member": "Ce", "r²SCAN": 2.74}, {"member": "Gd", "note": "Its 4f electrons are held in the core.", "r²SCAN": 2.7}, {"member": "Er", "note": "Its 4f electrons are held in the core.", "r²SCAN": 2.67}, {"member": "Hf", "r²SCAN": 2.55}, {"member": "Ta", "r²SCAN": 2.52}, {"member": "W", "r²SCAN": 2.46}, {"member": "Re", "r²SCAN": 2.4}, {"member": "Ir", "r²SCAN": 2.38}, {"member": "Pt", "r²SCAN": 2.42}, {"member": "Au", "r²SCAN": 2.49}, {"member": "Pb", "r²SCAN": 2.67}, {"member": "Bi", "r²SCAN": 2.73}]}]}